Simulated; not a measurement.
{"material": "Pnma PbCl₂(001) on P6₃22 BaAl₂O₄(0001)", "family": "junctions of semiconductors and insulators", "design": {"substrate": "BaAl2O4", "film": "PbCl2", "fit": 1}, "method": "One abrupt interface between two stoichiometric slabs in vacuum, at 0 K, with the film strained to the substrate. Indices are on the axes of each space group's standard setting. Each crystal was relaxed beforehand in r²SCAN+rVV10 in VASP. The learned potential PET-MAD ranked its faces and endings, and with D3 chose the arrangement, and but for magnetic metals and some other magnets set the film's thinning and inner displacements and each slab's far face, which DFT holds as they are. r²SCAN+rVV10 in our DFT code (PAW, 480 eV, dipole correction) relaxed up to 6 Å on each side of the interface, and the same atoms of each slab alone, for up to three pairs of endings. The values are those of the pair with the highest work of separation less the cost of its two cuts, which is the potential's less what the bare slabs gain in DFT. Band edges are those of the unstrained bulk crystals in HSE06, plus any spin–orbit shift, lined up by the atoms' potentials in each slab's middle, and followed to the interface along any field there. The spin–orbit shifts of PbCl₂ are HSE06's own, on that build. They're how far the whole zone's edges move, against the mean potential, when the coupling is turned on. The spin–orbit shifts of BaAl₂O₄ are from r²SCAN in VASP.", "check_against_measurements": {"summary": "The valence offsets were compared with published measurements on 103 pairs, whatever face was measured, and the conduction offsets on 40, many of them derived from measured gaps. They were 0.91 and 0.93 eV off (root mean square). Half of the valence offsets were within 0.38 eV, but 19 missed by over 1 eV, and the worst by 3.9 eV. Sorted afterwards, those with a face that is said to be made neutral by a partly filled plane, or with a warning of a field, did no better than predicting no change, and those with a gap of over 6 eV were about 1.2 eV off. The work and the dipole are unchecked. About a fifth of the library was added after this comparison: most of its magnets, ordered alloys and semimetals, every crystal of over 24 atoms, and those with Pr, Nd or a noble gas.", "properties": {"valence offset": {"bar": "missed, with a mean error in a change of 0.92 eV, against a bar of 0.35 and 1.76 for predicting no change", "least_change_taken_as_resolved": "0.95 eV"}, "conduction offset": {"bar": "missed, with a mean error in a change of 0.70 eV, against a bar of 0.35 and 1.42 for predicting no change", "least_change_taken_as_resolved": "0.95 eV"}}}, "warnings": ["Nothing tests how far the two crystals would react in time, or whether this interface could be grown. Other faces, endings or oxygen contents can give very different values."], "caution": "Some of these results are doubtful; see the notes after them.", "substrate": {"formula": "BaAl2O4", "space_group": "P6_322", "lattice_lengths_A": [5.183, 5.183, 8.867], "face": "(0001)", "cells_in_the_ending": 1, "outer_planes_before_relaxing": "Al, O₃ at 0.5 Å, Al at 1.0 Å, BaO at 2.7 Å", "on_the_relaxed_bare_face": "each element's outermost atom lies at a depth of 0.0 Å for Al, 0.2 Å for O and 2.4 Å for Ba", "hse06_gap_eV": 5.63, "r2scan_rvv10_gap_without_spin_orbit_coupling_eV": 4.43, "spin_orbit_coupling_included": true, "bare_ionisation_energy_eV": 7.17, "bare_electron_affinity_eV": 1.54}, "film": {"formula": "PbCl2", "space_group": "Pnma", "lattice_lengths_A": [7.567, 4.524, 9.055], "face": "(001)", "cells_in_the_ending": 1, "outer_planes_before_relaxing": "Cl, PbCl at 0.7 Å, PbCl at 2.2 Å, Cl at 2.9 Å", "on_the_relaxed_bare_face": "each element's outermost atom lies at a depth of 0.0 Å for Cl and 0.7 Å for Pb", "note": "The lattice lengths are the unstrained crystal's, and the bare levels the strained film's.", "hse06_gap_eV": 4.14, "r2scan_rvv10_gap_without_spin_orbit_coupling_eV": 4.26, "spin_orbit_coupling_included": true, "bare_ionisation_energy_eV": 7.27, "bare_electron_affinity_eV": 3.13}, "fit": "2 cells of PbCl₂(001) on 3 of BaAl₂O₄(0001), with [110] along [1-100], in 69.8 Å² and 153 atoms; the film is strained by +2.8% and −0.8% in the plane and −0.4% along its normal", "values": {"valence_offset_eV": 0.0, "conduction_offset_eV": -1.49, "work_of_separation_J_per_m2": 0.88, "shortest_distance_across_A": 2.27, "interface_dipole_eV": 0.1, "alignment": "between types I and II, as the two valence edges are nearly level"}, "standard_errors": {}, "definitions": {"valence_offset_eV": "The film's valence edge less the substrate's.", "conduction_offset_eV": "The film's conduction edge less the substrate's.", "work_of_separation_J_per_m2": "The energy to part the interface into two relaxed slabs, with the film still strained.", "shortest_distance_across_A": "The shortest distance between an atom of the substrate and one of the film.", "interface_dipole_eV": "How far joining raises the film's levels against the substrate's, from where a common vacuum level puts them."}, "search": ["the learned potential PET-MAD, with D3's dispersion, relaxed 32 placings of 2 pairs of endings, and has a work of separation of 0.89 J/m² for this one", "BaAl₂O₄ ends, before relaxing and in one cell of its face, in Al, O₃ at 0.5 Å, Al at 1.0 Å, BaO at 2.7 Å", "PbCl₂ ends, before relaxing and in one cell of its face, in Cl, PbCl at 0.7 Å, PbCl at 2.2 Å, Cl at 2.9 Å"], "other_endings": ["in the same DFT with BaAl₂O₄ ending in BaO, Al at 1.7 Å, O₃ at 2.2 Å, Al at 2.7 Å, which ranks 0.24 J/m² behind: valence offset +0.38 eV, conduction offset −1.11 eV, dipole +1.66 eV and work of separation 0.63 J/m², with a bare ionisation energy of 5.99 eV for BaAl₂O₄ and Pb–O nearest across (its joined cell's furthest atom, of Pb, moved 0.76 Å)"], "bonding": "shortest distance across 2.27 Å (Cl–Al, the film's atom first); contacts within 1.17 times their covalent radii and 0.7 Å of both atoms' shortest: Cl–Al 4.3 per nm² at 2.27–2.29 Å, Pb–O 4.3 per nm² at 2.40–2.43 Å", "structure": {"cell_A": [[0.0, 8.978, 0.0], [-7.775, -4.489, 0.0], [0.0, 0.0, 53.76]], "symbols": "Ba O Al O O O Al Ba O Al O O O Al Ba O Al O O O Al Ba O Al O O O Al Ba O Al O O O Al Ba O Al O O O Al Ba O Al O O O Al Ba O Al O O O Al Ba O Al O O O Al Ba O Al O O O Al Ba O Al O O O Al Ba O Al O O O Al Ba O Al O O O Al Ba O Al O O O Al Ba O Al O O O Al Cl Pb Cl Cl Pb Cl Cl Pb Cl Cl Pb Cl Cl Pb Cl Cl Pb Cl Cl Pb Cl Cl Pb Cl Cl Pb Cl Cl Pb Cl Cl Pb Cl Cl Pb Cl Cl Pb Cl Cl Pb Cl Cl Pb Cl Cl Pb Cl", "substrate_atoms": 105, "positions_from_the_learned_potential_A": [[-5.19, -0.0, 7.65], [-2.58, 1.5, 7.39], [-2.59, 1.5, 9.12], [-6.87, 2.91, 9.7], [-4.27, 1.58, 9.7], [-4.42, 4.5, 9.7], [-5.18, 2.99, 10.18], [-5.18, 0.0, 11.92], [-5.18, 2.99, 11.92], [-5.18, 2.99, 13.66], [-5.95, 4.49, 14.14], [-6.09, 1.58, 14.14], [-3.5, 2.91, 14.14], [-2.59, 1.5, 14.62], [-5.18, -0.0, 16.35], [-2.59, 1.5, 16.35], [-2.59, 1.5, 18.09], [-6.86, 2.91, 18.57], [-4.27, 1.58, 18.57], [-4.41, 4.49, 18.57], [-5.18, 2.99, 19.05], [-5.18, -0.0, 20.79], [-5.18, 2.99, 20.79], [-5.18, 2.99, 22.53], [-5.95, 4.49, 23.0], [-6.09, 1.58, 23.0], [-3.5, 2.91, 23.0], [-2.56, 1.51, 23.5], [-5.08, -0.05, 25.21], [-2.26, 1.64, 25.22], [-2.47, 1.48, 26.96], [-6.76, 2.78, 27.32], [-4.19, 1.67, 27.01], [-4.4, 4.43, 27.74], [-5.15, 2.82, 27.84], [-0.0, -0.0, 7.65], [-5.18, 5.98, 7.39], [-5.18, -2.99, 9.12], [-1.69, 2.91, 9.7], [-6.86, -2.91, 9.7], [-7.01, 0.01, 9.7], [-0.0, 2.99, 10.18], [-0.0, 0.0, 11.92], [-7.77, -1.5, 11.92], [-7.78, -1.5, 13.66], [-0.77, 4.49, 14.14], [-0.91, 1.58, 14.14], [-6.09, -1.58, 14.14], [-5.18, -2.99, 14.62], [0.0, 0.0, 16.35], [-5.18, -2.99, 16.35], [-5.18, -2.99, 18.09], [-1.68, 2.91, 18.57], [-6.86, -2.91, 18.57], [-7.01, -0.0, 18.57], [-7.78, -1.5, 19.05], [0.0, 0.0, 20.79], [-7.78, -1.5, 20.79], [-7.78, -1.5, 22.53], [-0.77, 4.49, 23.0], [-0.91, 1.58, 23.0], [-6.09, -1.58, 23.0], [-5.2, 5.96, 23.52], [-0.01, 8.92, 25.2], [-5.33, 5.71, 25.27], [-5.12, 5.9, 27.01], [-1.61, 2.83, 27.76], [-6.63, -2.79, 27.84], [-7.18, -0.17, 26.74], [-7.64, -1.4, 27.82], [-2.6, 4.49, 7.65], [-7.77, 1.5, 7.39], [-0.0, 5.99, 9.12], [-4.28, -1.58, 9.7], [-1.68, 6.07, 9.7], [-1.82, 0.01, 9.7], [-2.59, -1.5, 10.18], [-2.59, 4.49, 11.92], [-2.59, 7.48, 11.92], [-2.59, 7.48, 13.66], [-3.36, -0.0, 14.14], [-3.5, 6.07, 14.14], [-0.91, 7.4, 14.14], [-0.0, 5.99, 14.62], [-2.59, 4.49, 16.35], [-0.0, 5.99, 16.35], [-0.0, 5.99, 18.09], [-4.27, -1.58, 18.57], [-1.68, 6.07, 18.57], [-1.82, -0.0, 18.57], [-2.59, 7.48, 19.05], [-2.59, 4.49, 20.79], [-2.59, 7.48, 20.79], [-2.59, 7.48, 22.53], [-3.36, -0.0, 23.0], [-3.5, 6.07, 23.0], [-0.91, 7.4, 23.0], [-0.02, 6.0, 23.5], [-2.56, 4.48, 25.14], [-0.38, 6.2, 25.2], [-0.02, 5.95, 26.89], [-4.0, -1.76, 26.97], [-1.58, 5.99, 27.75], [-1.78, -0.05, 27.39], [-2.54, 7.47, 27.83], [-1.55, 1.12, 46.37], [-0.48, 7.47, 45.63], [-2.11, 4.63, 45.75], [-6.86, 0.9, 44.23], [-0.59, 2.78, 44.23], [-7.47, 4.32, 43.43], [-1.56, 5.58, 41.81], [-6.4, 1.68, 41.25], [-0.94, 2.16, 41.06], [-0.1, 8.12, 39.71], [-2.41, 4.11, 39.53], [-7.24, 0.24, 38.94], [-1.41, 1.36, 37.32], [-0.47, 7.48, 36.74], [-2.04, 4.75, 36.55], [-6.77, 1.04, 35.2], [-0.57, 2.8, 35.01], [-7.43, 4.4, 34.35], [-1.31, 5.7, 32.71], [-6.33, 1.85, 32.36], [-1.13, 2.07, 31.92], [-0.04, 8.01, 30.53], [-2.54, 4.4, 29.32], [-7.33, -0.25, 29.76], [-5.44, 3.36, 46.37], [-4.37, 0.73, 45.63], [-6.0, -2.1, 45.75], [-2.97, -1.34, 44.23], [-4.48, 5.03, 44.23], [-3.58, 2.08, 43.43], [-5.45, -1.16, 41.81], [-2.51, -0.56, 41.25], [-4.83, 4.41, 41.06], [-3.99, 1.38, 39.71], [-6.3, -2.62, 39.53], [-3.35, 6.97, 38.94], [-5.3, 3.6, 37.32], [-4.35, 0.74, 36.74], [-5.92, -1.98, 36.55], [-2.88, -1.2, 35.2], [-4.46, 5.05, 35.01], [-3.51, 2.2, 34.46], [-5.51, -0.99, 32.72], [-2.18, -0.62, 32.33], [-4.64, 4.5, 32.16], [-4.63, 2.07, 29.91], [-6.43, -2.9, 30.66], [-3.46, -1.58, 29.92]], "relaxed_positions_A": [[-5.19, -0.0, 7.65], [-2.58, 1.5, 7.39], [-2.59, 1.5, 9.12], [-6.87, 2.91, 9.7], [-4.27, 1.58, 9.7], [-4.42, 4.5, 9.7], [-5.18, 2.99, 10.18], [-5.18, 0.0, 11.92], [-5.18, 2.99, 11.92], [-5.18, 2.99, 13.66], [-5.95, 4.49, 14.14], [-6.09, 1.58, 14.14], [-3.5, 2.91, 14.14], [-2.59, 1.5, 14.62], [-5.18, 0.0, 16.35], [-2.59, 1.5, 16.35], [-2.59, 1.5, 18.09], [-6.86, 2.91, 18.57], [-4.27, 1.58, 18.57], [-4.41, 4.49, 18.57], [-5.18, 2.99, 19.05], [-5.18, 0.0, 20.79], [-5.18, 2.99, 20.79], [-5.18, 2.99, 22.53], [-5.95, 4.49, 23.0], [-6.09, 1.58, 23.0], [-3.5, 2.91, 23.0], [-2.56, 1.51, 23.5], [-5.08, -0.05, 25.19], [-2.26, 1.65, 25.22], [-2.47, 1.49, 26.96], [-6.76, 2.78, 27.32], [-4.19, 1.67, 27.01], [-4.39, 4.43, 27.74], [-5.14, 2.82, 27.84], [-0.0, -0.0, 7.65], [-5.18, 5.98, 7.39], [-5.18, -2.99, 9.12], [-1.69, 2.91, 9.7], [-6.86, -2.91, 9.7], [-7.01, 0.01, 9.7], [-0.0, 2.99, 10.18], [-0.0, 0.0, 11.92], [-7.77, -1.5, 11.92], [-7.78, -1.5, 13.66], [-0.77, 4.49, 14.14], [-0.91, 1.58, 14.14], [-6.09, -1.58, 14.14], [-5.18, -2.99, 14.62], [0.0, 0.0, 16.35], [-5.18, -2.99, 16.35], [-5.18, -2.99, 18.09], [-1.68, 2.91, 18.57], [-6.86, -2.91, 18.57], [-7.01, 0.0, 18.57], [-7.78, -1.5, 19.05], [0.0, 0.0, 20.79], [-7.78, -1.5, 20.79], [-7.78, -1.5, 22.53], [-0.77, 4.49, 23.0], [-0.91, 1.58, 23.0], [-6.09, -1.58, 23.0], [-5.2, 5.96, 23.52], [-0.01, 8.92, 25.17], [-5.35, 5.72, 25.28], [-5.12, 5.9, 27.01], [-1.61, 2.83, 27.77], [-6.62, -2.78, 27.87], [-7.17, -0.17, 26.76], [-7.64, -1.4, 27.83], [-2.6, 4.49, 7.65], [-7.77, 1.5, 7.39], [0.0, 5.99, 9.12], [-4.28, -1.58, 9.7], [-1.68, 6.07, 9.7], [-1.82, 0.01, 9.7], [-2.59, -1.5, 10.18], [-2.59, 4.49, 11.92], [-2.59, 7.48, 11.92], [-2.59, 7.48, 13.66], [-3.36, 0.0, 14.14], [-3.5, 6.07, 14.14], [-0.91, 7.4, 14.14], [0.0, 5.99, 14.62], [-2.59, 4.49, 16.35], [0.0, 5.99, 16.35], [0.0, 5.99, 18.09], [-4.27, -1.58, 18.57], [-1.68, 6.07, 18.57], [-1.82, 0.0, 18.57], [-2.59, 7.48, 19.05], [-2.59, 4.49, 20.79], [-2.59, 7.48, 20.79], [-2.59, 7.48, 22.53], [-3.36, 0.0, 23.0], [-3.5, 6.07, 23.0], [-0.91, 7.4, 23.0], [-0.02, 6.0, 23.49], [-2.56, 4.48, 25.13], [-0.37, 6.2, 25.2], [-0.02, 5.95, 26.89], [-3.99, -1.77, 26.96], [-1.58, 5.99, 27.76], [-1.78, -0.04, 27.38], [-2.53, 7.47, 27.82], [-1.55, 1.12, 46.34], [-0.48, 7.47, 45.59], [-2.11, 4.63, 45.71], [-6.86, 0.9, 44.19], [-0.59, 2.79, 44.2], [-7.47, 4.33, 43.4], [-1.56, 5.58, 41.78], [-6.4, 1.69, 41.21], [-0.94, 2.17, 41.03], [-0.1, 8.12, 39.68], [-2.41, 4.12, 39.49], [-7.24, 0.24, 38.91], [-1.41, 1.36, 37.29], [-0.47, 7.48, 36.7], [-2.03, 4.75, 36.52], [-6.77, 1.04, 35.17], [-0.57, 2.81, 34.98], [-7.43, 4.4, 34.35], [-1.32, 5.7, 32.71], [-6.33, 1.84, 32.33], [-1.12, 2.08, 31.93], [-0.04, 8.01, 30.53], [-2.54, 4.41, 29.31], [-7.33, -0.25, 29.77], [-5.44, 3.36, 46.34], [-4.37, 0.74, 45.59], [-6.0, -2.1, 45.71], [-2.97, -1.34, 44.19], [-4.48, 5.03, 44.2], [-3.58, 2.08, 43.4], [-5.45, -1.15, 41.78], [-2.51, -0.56, 41.21], [-4.83, 4.41, 41.03], [-3.99, 1.39, 39.68], [-6.3, -2.62, 39.49], [-3.35, 6.97, 38.91], [-5.3, 3.61, 37.29], [-4.35, 0.75, 36.7], [-5.92, -1.98, 36.52], [-2.88, -1.2, 35.17], [-4.45, 5.05, 34.98], [-3.52, 2.2, 34.45], [-5.5, -1.01, 32.72], [-2.19, -0.62, 32.32], [-4.66, 4.48, 32.16], [-4.61, 2.07, 29.91], [-6.42, -2.9, 30.65], [-3.47, -1.58, 29.91]], "largest_force_eV_per_A": 0.045}, "notes_on_the_results": {"warnings": ["The comparison with measurements had no search of the whole zone, and took every spin–orbit shift from r²SCAN, so it doesn't test how the edges of PbCl₂ are found here."]}, "run_times": ["structure search with the learned potential PET-MAD and D3 (153 atoms): 405 s on 16 vCPUs (AMD EPYC).", "r²SCAN+rVV10 potentials and edges of a bulk crystal in our DFT code, 2 runs (12 to 14 atoms): 6 s each on 16 vCPUs (AMD EPYC).", "HSE06 band edges of a bulk crystal in our DFT code, 2 runs (12 to 14 atoms): 9 to 11 s each on 16 vCPUs (AMD EPYC).", "r²SCAN+rVV10 relaxation of a slab in our DFT code, 5 runs (48 to 153 atoms): 28 to 281 s each on 16 vCPUs (AMD EPYC, Intel Xeon).", "r²SCAN+rVV10 single point of a slab in our DFT code, 5 runs (48 to 153 atoms): 99 to 658 s each on 16 vCPUs (Intel Xeon).", "HSE06 band edges of BaAl₂O₄, at listed points and over the zone, in our DFT code (14 atoms): 23 s on 16 vCPUs (AMD EPYC).", "HSE06 band edges of PbCl₂, at listed points and over the zone, in our DFT code (12 atoms): 16 s on 16 vCPUs (AMD EPYC).", "HSE06 band edges of PbCl₂ over the zone, without and with spin–orbit coupling, each started from r²SCAN, in our DFT code (12 atoms): 79 s on 16 vCPUs (Intel Xeon)."]}